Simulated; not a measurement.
{"material": "perovskite SrTiO₃ with 4 Ba for Sr and 4 Zr for Ti in 8 formula units, with its cations in a quasi-random order, stress-free", "wanted": "its energy against competing phases", "series": ["perovskite SrTiO₃ with n times 1 Ba for Sr and 1 Zr for Ti, with its cations in a quasi-random order, stress-free: the share changes", "perovskite SrTiO₃ with 4 M for Sr and 4 Zr for Ti in 8 formula units, with its cations in a quasi-random order, stress-free: M changes", "perovskite SrTiO₃ with 4 Ba for Sr and 4 M for Ti in 8 formula units, with its cations in a quasi-random order, stress-free: M changes", "perovskite SrTiO₃ with 4 Ba for Sr in 8 formula units, made neutral, with its cations in a quasi-random order, stress-free: what makes it neutral changes", "perovskite ATiO₃ with 4 Ba for A and 4 Zr for Ti in 8 formula units, with its cations in a quasi-random order, stress-free: A changes"], "method": "Plane-wave PAW DFT in VASP 6.6.1 (a patched build, r10), at 0 K and without spin, in a neutral periodic cell, Sr₄Ba₄Ti₄Zr₄O₂₄. It has a cutoff of 600 eV, mostly the GW potentials, a correction for Pulay stress, and 8 k-points, moved a quarter of a step off Γ. Its cations' order is the one in that cell whose pair correlations are nearest to a random alloy's. The learned potential PET-MAD searched for distortions from 34 shaken starts, and PBEsol relaxed its lowest 3 minima and went on from the lowest. As the cell repeats, its added Ba and Zr atoms form an endless network of sites under 4 Å apart. Each functional relaxed the atoms and the lattice itself, and went on downhill wherever a vibration at Γ was unstable, alone or with a strain, whose stiffness was taken from the learned potential. So only distortions with this cell's period were tried. Each other phase has its own search and relaxations, in a cell and on a k-mesh of its own. HSE06's energies are for the r²SCAN+rVV10 structures, as PBEsol's on a fine k-mesh plus the hybrid's change from it on a coarse one.", "definitions": "A formula unit is that of the undoped host, SrTiO₃, with its share of any added or missing atoms. Energies have no zero-point or thermal part, and no surfaces. A cell's framework is the bonds of the cations on Ti's sites, up to 1.3 times each one's mean length. The cell counts as its phase while it keeps most of the ideal framework's bonds, gains few others, and keeps roughly its shape, so it may be tilted, distorted, or rebuilt around a dopant. Coordinations are Hoppe's effective ones. Other compounds of these elements, which weren't tried, may lie lower.", "known_errors": ["These energies have no check against measurements for such oxides.", "In four cases, finer k-meshes moved these energies by up to 1.5 meV per formula unit (6% of that difference), and HSE06's by up to 4 meV (1% of that one).", "A doped cell is one arrangement, and not an average over them. So the arrangement, and the cell's shape, can decide the sign of a change, and of a trend with the share.", "The learned potential slightly favours polar forms. Of the first 135 cells that were searched again from another seed, two ended lower, by 1 and 4 meV per formula unit. "], "a_formula_unit_could_split_into": {"perovskite SrTiO₃": 0.5, "perovskite BaZrO₃": 0.5}, "its energy over the compounds into which it could split, in meV per formula unit": {"r²SCAN+rVV10": 173.5, "PBEsol": 143.9, "LDA": 161.6, "HSE06": 162.4, "methods_agree_on_the_sign": "yes"}, "each_phase_in_r²SCAN+rVV10": {"perovskite": {"space_group": "P1", "a_b_c_A": [4.068, 4.067, 4.043], "volume_per_formula_unit_A3": 66.9, "mean_bond_A_and_coordination": {"Sr": [2.777, 10.4], "Ba": [2.86, 11.2], "Ti": [1.947, 5.2], "Zr": [2.081, 5.9]}, "framework's_bonds": {"ideal": 48, "lost": 0, "new": 0}, "largest_shift_from_an_ideal_site_A": 0.42, "HSE06_gap_eV": 4.18}, "perovskite SrTiO₃": {"space_group": "Cc", "a_b_c_A": [3.899, 3.899, 3.894], "volume_per_formula_unit_A3": 59.2, "mean_bond_A_and_coordination": {"Sr": [2.743, 11.7], "Ti": [1.949, 5.9]}, "framework's_bonds": {"ideal": 24, "lost": 0, "new": 0}, "largest_shift_from_an_ideal_site_A": 0.13, "HSE06_gap_eV": 3.49}, "perovskite BaZrO₃": {"space_group": "I4/mcm", "a_b_c_A": [4.192, 4.197, 4.192], "volume_per_formula_unit_A3": 73.77, "mean_bond_A_and_coordination": {"Ba": [2.96, 11.9], "Zr": [2.098, 6.0]}, "framework's_bonds": {"ideal": 24, "lost": 0, "new": 0}, "largest_shift_from_an_ideal_site_A": 0.1, "HSE06_gap_eV": 4.75}}, "run_times": ["a search with the learned potential PET-MAD, 3 runs (20 to 40 atoms): 70 to 202 s each on 16 vCPUs (AMD EPYC, Intel Xeon).", "PBEsol relaxation in VASP, 4 runs (40 atoms): 336 to 652 s each on 32 vCPUs (AMD EPYC, Intel Xeon).", "PBEsol forces on displaced atoms in VASP, 13 runs (40 atoms): 1,502 to 2,878 s each on 32 vCPUs (AMD EPYC, Intel Xeon).", "r²SCAN+rVV10 relaxation in VASP, 2 runs (40 atoms): 1,051 to 1,531 s each on 32 vCPUs (AMD EPYC, Intel Xeon).", "PBEsol permittivity and Born charges by perturbation theory in VASP, 2 runs (40 atoms): 1,164 to 1,319 s each on 32 vCPUs (AMD EPYC).", "r²SCAN+rVV10 forces on displaced atoms in VASP, 8 runs (40 atoms): 1,136 to 1,475 s each on 32 vCPUs (AMD EPYC, Intel Xeon).", "r²SCAN+rVV10 relaxation under constant forces in VASP, 3 runs (40 atoms): 729 to 1,690 s each on 32 vCPUs (AMD EPYC, Intel Xeon).", "r²SCAN+rVV10 levels on a fine mesh in VASP (40 atoms): 1,235 s on 32 vCPUs (AMD EPYC).", "PBEsol relaxation under constant forces in VASP, 2 runs (40 atoms): 653 to 827 s each on 32 vCPUs (AMD EPYC).", "PBEsol levels on a fine mesh in VASP, 2 runs (40 atoms): 499 to 500 s each on 32 vCPUs (Intel Xeon).", "LDA relaxation in VASP (40 atoms): 455 s on 32 vCPUs (Intel Xeon).", "LDA forces on displaced atoms in VASP, 3 runs (40 atoms): 1,338 to 1,839 s each on 32 vCPUs (AMD EPYC).", "LDA permittivity and Born charges by perturbation theory in VASP (40 atoms): 3,268 s on 32 vCPUs (AMD EPYC).", "LDA relaxation under constant forces in VASP, 3 runs (40 atoms): 317 to 1,263 s each on 32 vCPUs (AMD EPYC, Intel Xeon).", "LDA levels on a fine mesh in VASP (40 atoms): 695 s on 32 vCPUs (AMD EPYC).", "HSE06 single point in VASP, 3 runs (20 to 40 atoms): 317 to 1,002 s each on 32 vCPUs (AMD EPYC).", "dielectric-dependent hybrid single point in VASP (40 atoms): 1,197 s on 32 vCPUs (AMD EPYC).", "PBEsol relaxation in VASP, 6 runs (20 atoms): 125 to 1,376 s each on 16 vCPUs (AMD EPYC, Intel Xeon).", "PBEsol forces on displaced atoms in VASP, 3 runs (20 atoms): 1,087 to 1,289 s each on 16 vCPUs (AMD EPYC).", "r²SCAN+rVV10 relaxation in VASP, 4 runs (20 atoms): 293 to 1,271 s each on 16 vCPUs (AMD EPYC, Intel Xeon).", "PBEsol permittivity and Born charges by perturbation theory in VASP, 2 runs (20 atoms): 784 to 1,308 s each on 16 vCPUs (AMD EPYC).", "r²SCAN+rVV10 forces on displaced atoms in VASP, 5 runs (20 atoms): 593 to 1,099 s each on 16 vCPUs (AMD EPYC).", "LDA relaxation in VASP, 2 runs (20 atoms): 296 to 856 s each on 16 vCPUs (AMD EPYC).", "LDA forces on displaced atoms in VASP, 3 runs (20 atoms): 135 to 508 s each on 16 vCPUs (AMD EPYC).", "PBEsol levels on a fine mesh in VASP, 2 runs (20 atoms): 147 to 176 s each on 16 vCPUs (AMD EPYC, Intel Xeon)."]}